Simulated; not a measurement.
{"material": "P6/mmm ThNi₂(10-11) on R-3 CaSnF₆(01-12)", "family": "metals on semiconductors and insulators", "design": {"substrate": "CaSnF6", "film": "ThNi2", "fit": 1}, "method": "One abrupt interface between two stoichiometric slabs in vacuum, at 0 K, with the film strained to the substrate. Indices are on the axes of each space group's standard setting. Each crystal was relaxed beforehand in r²SCAN+rVV10 in VASP. The learned potential PET-MAD ranked its faces and endings, and with D3 chose the arrangement, and but for magnetic metals and some other magnets set the film's thinning and inner displacements and each slab's far face, which DFT holds as they are. r²SCAN+rVV10 in our DFT code (PAW, 480 eV, dipole correction) relaxed up to 6 Å on each side of the interface, and the same atoms of each slab alone, for up to three pairs of endings. The values are those of the pair with the highest work of separation less the cost of its two cuts, which is the potential's less what the bare slabs gain in DFT. Band edges are those of the unstrained bulk crystals in HSE06, plus any spin–orbit shift from r²SCAN in VASP, lined up by the atoms' potentials in each slab's middle, and followed to the interface along any field there.", "check_against_measurements": {"summary": "The barriers were compared with published measurements on 249 pairs, whatever face was measured and with a pair's two barriers related by its measured gap, and were 0.45 eV off for electrons and 0.53 for holes (root mean square), with the largest misses on wide gaps. Their differences between two substrates under one metal beat predicting none, though for electrons only narrowly without the gaps of over 5 eV, but those between two metals on one substrate didn't: they were 0.44 eV off against 0.38, though 70% of those measured at 0.2 eV or more had the right sign. The works were compared with those of 62 pairs, mostly from liquid drops on ceramics or glass and then raised by 28% (the median by which the solid metals' calculated surface energies exceed their liquids' measured surface tensions), and were 0.76 J/m² too high on average, most of all on nitrides, SiC and diamond, and their differences were worse than predicting none (1.04 against 0.54 J/m²). The dipole is unchecked. Where two metals' barriers were calculated to differ by 0.65 eV or more, the measured difference was typically a third of that, so a ranking of metals is the calculation's, and may not hold in real contacts. The 25 electron barriers that were calculated at 0.6 eV or less, with 1.5 eV or more for holes, were 0.5 eV too low on average. About a fifth of the library was added after this comparison: most of its magnets, ordered alloys and semimetals, every crystal of over 24 atoms, and those with Pr, Nd or a noble gas. Eleven electron barriers with those metals, seven of them Cr's, were then 0.77 eV off, or 0.43 without Cr on BN, which was 2.2 eV too low. Three more were stopped unfinished.", "properties": {"electron barrier": {"bar": "missed, with an error in a change of substrate of 0.63 eV, against a bar of 0.40 and 1.31 for predicting no change", "least_change_taken_as_resolved": "0.65 eV"}, "hole barrier": {"bar": "missed, with an error in a change of substrate of 0.80 eV, against a bar of 0.40 and 1.71 for predicting no change", "least_change_taken_as_resolved": "0.8 eV"}}, "failed": {"a barrier's change between two metals on one substrate": "an error of 0.44 eV, against a bar of 0.40 and 0.38 for predicting no change", "work of separation": "an error in a change of 1.04 J/m², against a bar of 0.45 and 0.54 for predicting no change"}}, "known_limit": "Against measurements of liquid metals on crystals with a gap, this method's works of separation did worse than predicting no change. They are those of ideal, clean faces, and can be many times the measured ones, above all on diamond, SiC and nitrides. Our DFT code often warns that a k-mesh, which is shifted off Γ, lacks the crystal's symmetry. For 107 bulk crystals with that warning, the HSE06 gaps were within 0.1 eV of VASP's. Its effect on the slabs is untested.", "warnings": ["Nothing tests how far the two crystals would react in time, or whether this interface could be grown. Other faces, endings or oxygen contents can give very different values."], "caution": "Some of these results are doubtful; see the notes after them.", "substrate": {"formula": "CaSnF6", "space_group": "R-3", "lattice_lengths_A": [5.176, 5.176, 15.222], "face": "(01-12)", "cells_in_the_ending": 1, "outer_planes_before_relaxing": "F, F₂ at 1.2 Å, CaSn at 1.8 Å, F₂ at 2.4 Å (the cut goes through a plane of F₂, and leaves it partly filled, with F)", "on_the_relaxed_bare_face": "each element's outermost atom lies at a depth of 0.0 Å for F, 1.7 Å for Sn and 1.8 Å for Ca", "hse06_gap_eV": 7.97, "r2scan_rvv10_gap_without_spin_orbit_coupling_eV": 6.47, "spin_orbit_coupling_included": true, "bare_ionisation_energy_eV": 11.69, "bare_electron_affinity_eV": 3.72}, "film": {"formula": "ThNi2", "space_group": "P6/mmm", "lattice_lengths_A": [4.066, 4.066, 3.759], "face": "(10-11)", "cells_in_the_ending": 1, "outer_planes_before_relaxing": "Ni, Th at 0.4 Å, Ni at 0.9 Å, Ni at 2.6 Å", "on_the_relaxed_bare_face": "each element's outermost atom lies at a depth of 0.0 Å for Th and 0.0 Å for Ni", "note": "The lattice lengths are the unstrained crystal's, and the bare levels the strained film's.", "bare_work_function_eV": 3.35}, "fit": "3 cells of ThNi₂(10-11) on 2 of CaSnF₆(01-12), with [1-10-1] along [20-2-1], in 61.0 Å² and 125 atoms; the film is strained by +0.5% and −3.4% in the plane and +2.8% along its normal", "values": {"electron_barrier_eV": 0.63, "hole_barrier_eV": 7.34, "work_of_separation_J_per_m2": 2.64, "shortest_distance_across_A": 2.32, "interface_dipole_eV": -1.0}, "standard_errors": {}, "definitions": {"electron_barrier_eV": "The substrate's conduction edge less the Fermi level.", "hole_barrier_eV": "The Fermi level less the substrate's valence edge.", "work_of_separation_J_per_m2": "The energy to part the interface into two relaxed slabs, with the film still strained.", "shortest_distance_across_A": "The shortest distance between an atom of the substrate and one of the film.", "interface_dipole_eV": "How far joining raises the film's levels against the substrate's, from where a common vacuum level puts them."}, "search": ["the learned potential PET-MAD, with D3's dispersion, relaxed 32 placings, and has a work of separation of 3.05 J/m² for this one", "CaSnF₆ ends, before relaxing and in one cell of its face, in F, F₂ at 1.2 Å, CaSn at 1.8 Å, F₂ at 2.4 Å (the cut goes through a plane of F₂, and leaves it partly filled, with F)", "ThNi₂ ends, before relaxing and in one cell of its face, in Ni, Th at 0.4 Å, Ni at 0.9 Å, Ni at 2.6 Å"], "other_endings": [], "bonding": "shortest distance across 2.32 Å (Th–F, the film's atom first); contacts within 1.17 times their covalent radii and 0.7 Å of both atoms' shortest: Th–F 18.0 per nm² at 2.32–2.61 Å", "structure": {"cell_A": [[5.176, 5.889, 0.0], [-5.176, 5.889, 0.0], [0.0, 0.0, 44.8]], "symbols": "F F F Ca Sn F F F F F F Ca Sn F F F F F F Ca Sn F F F F F F Ca Sn F F F F F F Ca Sn F F F F F F Ca Sn F F F F F F Ca Sn F F F F F F Ca Sn F F F F F F Ca Sn F F F F F F Ca Sn F F F Ni Th Ni Ni Th Ni Ni Th Ni Ni Th Ni Ni Th Ni Ni Th Ni Ni Th Ni Ni Th Ni Ni Th Ni Ni Th Ni Ni Th Ni Ni Th Ni Ni Th Ni Ni Th Ni Ni Th Ni", "substrate_atoms": 80, "positions_from_the_learned_potential_A": [[-1.66, 5.85, 6.92], [1.76, 3.86, 8.04], [-4.14, 6.58, 8.1], [0.06, 2.58, 8.72], [2.65, 5.56, 8.61], [-0.99, 10.34, 9.23], [-1.74, 7.27, 9.26], [1.89, 5.27, 10.42], [0.81, 2.3, 10.77], [-0.8, 6.19, 11.96], [-1.59, 8.91, 11.96], [2.59, 4.95, 12.55], [0.0, 2.01, 12.55], [-3.58, 6.89, 13.14], [0.8, 3.71, 13.14], [-0.79, 7.59, 14.33], [3.38, 4.59, 14.63], [1.79, 2.58, 15.82], [0.99, 5.29, 15.82], [0.0, 1.34, 16.41], [2.59, 4.28, 16.41], [-0.99, 9.16, 17.0], [-1.79, 5.99, 17.01], [1.79, 3.98, 18.2], [0.79, 0.97, 18.49], [-0.8, 10.74, 19.68], [-1.6, 7.57, 19.68], [2.59, 3.61, 20.27], [0.0, 0.67, 20.27], [1.66, 5.6, 20.74], [0.84, 2.3, 21.05], [-0.6, 6.32, 22.16], [-1.99, 8.9, 22.4], [0.53, 10.23, 24.96], [0.54, 2.64, 23.99], [3.85, 4.56, 23.89], [-3.09, 7.26, 23.44], [-1.89, 5.05, 25.25], [-2.15, 8.57, 25.03], [-3.89, 6.74, 25.81], [3.51, 5.85, 6.92], [1.76, 9.75, 8.04], [1.03, 6.58, 8.1], [0.06, 8.47, 8.72], [-2.53, 5.56, 8.61], [-0.99, 4.45, 9.23], [3.44, 7.27, 9.26], [-3.29, 5.27, 10.42], [0.81, 8.19, 10.77], [4.38, 6.19, 11.96], [-1.59, 3.02, 11.96], [-2.59, 4.95, 12.55], [0.0, 7.9, 12.55], [1.6, 6.89, 13.14], [0.8, 9.6, 13.14], [-0.79, 1.7, 14.33], [-1.79, 4.59, 14.63], [1.79, 8.46, 15.82], [-4.18, 5.29, 15.82], [0.0, 7.23, 16.41], [-2.59, 4.28, 16.41], [-0.99, 3.27, 17.0], [3.39, 5.99, 17.01], [-3.38, 3.98, 18.2], [0.79, 6.86, 18.49], [-0.8, 4.85, 19.68], [3.58, 7.57, 19.68], [-2.59, 3.61, 20.27], [0.0, 6.56, 20.27], [-3.57, 5.57, 20.9], [0.8, 8.25, 20.97], [4.42, 6.11, 22.12], [-1.72, 3.67, 22.34], [1.8, 5.31, 23.25], [0.48, 6.85, 24.95], [-0.32, 4.67, 23.75], [2.03, 7.48, 23.55], [3.22, 6.36, 25.1], [2.32, 8.52, 25.87], [1.25, 4.55, 25.83], [0.22, 0.71, 37.88], [-3.04, 4.66, 37.88], [-0.98, 10.53, 37.45], [-2.79, 6.62, 35.89], [-0.59, 0.73, 35.21], [-3.57, 4.65, 34.84], [-0.01, 10.54, 33.14], [-3.02, 6.62, 32.68], [4.33, 6.62, 32.22], [3.03, 6.64, 29.98], [-0.0, 10.53, 30.32], [-3.43, 6.6, 29.46], [-0.29, 0.67, 28.26], [1.77, 2.69, 27.13], [3.65, 4.61, 28.17], [0.22, 8.57, 37.88], [2.14, 6.62, 37.88], [-0.98, 6.6, 37.45], [2.38, 8.58, 35.89], [-0.59, 8.58, 35.21], [1.61, 6.62, 34.84], [-0.01, 6.62, 33.14], [2.16, 8.58, 32.68], [-0.85, 8.58, 32.22], [-2.14, 8.56, 29.98], [0.0, 6.63, 30.36], [1.75, 8.58, 29.42], [-0.24, 8.56, 28.18], [-3.42, 4.66, 26.92], [-1.52, 6.62, 28.23], [0.22, 4.64, 37.88], [2.14, 2.69, 37.88], [-0.98, 2.68, 37.45], [2.38, 4.66, 35.89], [-0.59, 4.65, 35.21], [1.61, 2.69, 34.84], [-0.01, 2.69, 33.14], [2.16, 4.66, 32.68], [-0.85, 4.66, 32.22], [-2.16, 4.64, 29.93], [0.03, 2.69, 30.39], [1.78, 4.66, 29.49], [-0.25, 4.67, 28.3], [1.7, 6.58, 27.08], [-1.44, 2.68, 28.3]], "relaxed_positions_A": [[-1.66, 5.85, 6.92], [1.76, 3.86, 8.04], [-4.14, 6.58, 8.1], [0.06, 2.58, 8.72], [2.65, 5.56, 8.61], [-0.99, 10.34, 9.23], [-1.74, 7.27, 9.26], [1.89, 5.27, 10.42], [0.81, 2.3, 10.77], [-0.8, 6.19, 11.96], [-1.59, 8.91, 11.96], [2.59, 4.95, 12.55], [0.0, 2.01, 12.55], [-3.58, 6.89, 13.14], [0.8, 3.71, 13.14], [-0.79, 7.59, 14.33], [3.38, 4.59, 14.63], [1.79, 2.58, 15.82], [0.99, 5.29, 15.82], [0.0, 1.34, 16.41], [2.59, 4.28, 16.41], [-0.99, 9.16, 17.0], [-1.79, 5.99, 17.01], [1.79, 3.98, 18.2], [0.79, 0.97, 18.49], [-0.8, 10.74, 19.68], [-1.6, 7.57, 19.68], [2.59, 3.61, 20.27], [0.0, 0.67, 20.27], [1.67, 5.6, 20.64], [0.82, 2.35, 20.92], [-0.57, 6.35, 22.15], [-2.01, 8.92, 22.37], [0.54, 10.27, 24.83], [0.56, 2.64, 23.84], [3.74, 4.52, 23.96], [-3.09, 7.19, 23.55], [-1.93, 5.07, 25.16], [-2.11, 8.47, 24.98], [-3.89, 6.78, 25.7], [3.51, 5.85, 6.92], [1.76, 9.75, 8.04], [1.03, 6.58, 8.1], [0.06, 8.47, 8.72], [-2.53, 5.56, 8.61], [-0.99, 4.45, 9.23], [3.44, 7.27, 9.26], [-3.29, 5.27, 10.42], [0.81, 8.19, 10.77], [4.38, 6.19, 11.96], [-1.59, 3.02, 11.96], [-2.59, 4.95, 12.55], [0.0, 7.9, 12.55], [1.6, 6.89, 13.14], [0.8, 9.6, 13.14], [-0.79, 1.7, 14.33], [-1.79, 4.59, 14.63], [1.79, 8.46, 15.82], [-4.18, 5.29, 15.82], [0.0, 7.23, 16.41], [-2.59, 4.28, 16.41], [-0.99, 3.27, 17.0], [3.39, 5.99, 17.01], [-3.38, 3.98, 18.2], [0.79, 6.86, 18.49], [-0.8, 4.85, 19.68], [3.58, 7.57, 19.68], [-2.59, 3.61, 20.27], [0.0, 6.56, 20.27], [-3.55, 5.58, 20.79], [0.77, 8.3, 20.84], [4.45, 6.12, 22.08], [-1.63, 3.76, 22.27], [1.83, 5.39, 23.15], [0.47, 6.81, 24.88], [-0.26, 4.68, 23.78], [2.0, 7.56, 23.61], [3.25, 6.46, 24.97], [2.21, 8.52, 25.75], [1.39, 4.53, 25.7], [0.31, 0.7, 37.87], [-2.94, 4.64, 37.87], [-0.89, 10.52, 37.44], [-2.7, 6.61, 35.88], [-0.5, 0.72, 35.21], [-3.47, 4.64, 34.83], [0.09, 10.53, 33.13], [-2.93, 6.61, 32.67], [4.42, 6.61, 32.22], [2.99, 6.66, 30.11], [-0.06, 10.53, 30.25], [-3.43, 6.59, 29.51], [-0.29, 0.71, 28.24], [1.79, 2.7, 27.19], [3.63, 4.63, 28.07], [0.31, 8.55, 37.87], [2.23, 6.61, 37.87], [-0.89, 6.59, 37.44], [2.48, 8.57, 35.88], [-0.5, 8.57, 35.21], [1.7, 6.61, 34.83], [0.09, 6.61, 33.13], [2.25, 8.57, 32.67], [-0.76, 8.57, 32.22], [-2.17, 8.55, 30.1], [-0.06, 6.62, 30.31], [1.72, 8.58, 29.43], [-0.28, 8.53, 28.13], [-3.46, 4.67, 26.84], [-1.56, 6.56, 28.16], [0.31, 4.63, 37.87], [2.23, 2.68, 37.87], [-0.89, 2.66, 37.44], [2.48, 4.65, 35.88], [-0.5, 4.64, 35.21], [1.7, 2.68, 34.83], [0.09, 2.68, 33.13], [2.25, 4.65, 32.67], [-0.76, 4.65, 32.22], [-2.17, 4.62, 30.02], [-0.04, 2.68, 30.34], [1.8, 4.66, 29.56], [-0.23, 4.65, 28.28], [1.72, 6.55, 27.09], [-1.51, 2.71, 28.22]], "largest_force_eV_per_A": 0.067}, "notes_on_the_results": {"warnings": ["CaSnF₆'s bare levels, and so the dipole, are those of its partly filled plane, and may be far from a real surface's. So may the line-up, where the crystals hardly bond.", "The joined cell has rearranged, moving an atom of F in CaSnF₆ by 4.0 Å and an atom of Ni in ThNi₂ by 1.7 Å, and another search could end elsewhere.", "The crystals have begun to react or mix, and the values include that. These atoms have lost at least half of their shortest bonds to their own crystal, and are bonded to the other: 3 F of CaSnF₆ (from Sn to Th) and 1 F of CaSnF₆ (from Ca to Th).", "In the joined cell, through much of the slab of ThNi₂, some distances between neighbours have changed by about 0.3 Å beyond any strain, so it may no longer have the structure that is named."]}, "run_times": ["structure search with the learned potential PET-MAD and D3 (125 atoms): 409 s on 16 vCPUs (AMD EPYC).", "r²SCAN+rVV10 potentials and edges of a bulk crystal in our DFT code (8 atoms): 6 s on 16 vCPUs (AMD EPYC).", "HSE06 band edges of a bulk crystal in our DFT code (8 atoms): 7 s on 16 vCPUs (AMD EPYC).", "r²SCAN+rVV10 relaxation of a slab in our DFT code, 3 runs (45 to 125 atoms): 39 to 468 s each on 16 vCPUs (AMD EPYC).", "r²SCAN+rVV10 single point of a slab in our DFT code, 3 runs (45 to 125 atoms): 52 to 231 s each on 16 vCPUs (AMD EPYC)."]}